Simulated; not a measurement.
{"formula": "YIrIn4", "space_group": "Cmcm", "property": "orbital make-up of the electronic states", "method": {"name": "r²SCAN, with Löwdin's projections of the states", "program": "our DFT code", "known_error": "In our tests on 61 crystals, our DFT code and VASP agreed within 0.05 eV on a centre and 1 point on a share nine times in ten, but another choice of orbitals often changes a share by 10 to 60% of itself, and typically moves a centre by 0.1 eV, or by 0.3 for an early metal's d and 0.7 for a metal's p."}, "notes": ["Our DFT code projects the states on free atoms' orbitals, made orthogonal by Löwdin's method, and our own script averages over energy, so counts and shares are approximate.", "A shell's centre is the mean energy of the middle 80% of its filled states, over all its element's atoms, and its marks are the means around their 10% and 90% points. Its count includes its share of the bonds, so a formally empty shell has one too.", "Energies are from the Fermi level, and states are counted down to −12 eV, or −17 for Y 4d, In 5s and In 5p. A shell may have gaps between its marks, so its centre is a mean and needn't be a level. Weight in a distant band can pull a mark far out, and the centre too.", "Densities of states are of both spins, and are converged to about 5%, except beside narrow peaks and in dips. Those at the Fermi level are averaged over about 0.1 eV, so beside a steep edge they take in its tail.", "The rest of the states lies in shells that aren't named, such as most elements' outer s, or in no orbital, as between the atoms. Most metals' empty p shells aren't projected on, so their neighbours' counts and shares take in part of that weight.", "The d shell of Y is wide enough to take in part of the neighbours' states, so its weight in the filled states and at the Fermi level can be too high.", "These states are calculated without spin–orbit coupling, which would split In 5p and Ir 5d."], "structure": {"cell": {"a": 4.383, "b": 16.41, "c": 7.625}, "sites": [["Y", "4c", 0, 0.367, 0.25], ["Ir", "4c", 0, 0.7298, 0.25], ["In", "4a", 0, 0, 0], ["In", "4c", 0, 0.5654, 0.25], ["In", "8f", 0, 0.1826, 0.0493]], "relaxed_in": "r²SCAN", "starting_structure": "a guess, made by putting other elements into a known structure and scaling its cell"}, "values": {"filled_shells": {"Y 4d": {"electrons_per_atom": 2.0, "centre_eV": -2.34, "lower_mark_eV": -6.2, "upper_mark_eV": -0.4}, "Ir 5d": {"electrons_per_atom": 8.2, "centre_eV": -2.56, "lower_mark_eV": -4.3, "upper_mark_eV": -1.2}, "In 5s": {"electrons_per_atom": 1.1, "centre_eV": -5.83, "lower_mark_eV": -8.9, "upper_mark_eV": -2.0}, "In 5p": {"electrons_per_atom": 2.1, "centre_eV": -3.36, "lower_mark_eV": -7.5, "upper_mark_eV": -0.7}}, "states_at_the_fermi_level_per_eV_per_atom": 0.34, "mean_states_per_eV_per_atom_in_ranges_from_the_fermi_level": {"−1.5 to 0 eV": 0.51, "−0.3 to 0 eV": 0.37, "0 to 0.3 eV": 0.33, "0 to 1.5 eV": 0.36}, "shares_at_the_fermi_level_percent": {"In 5p": 46, "Y 4d": 22, "Ir 5d": 19, "In 5s": 8, "the rest": 5}, "states_at_the_fermi_level_per_eV_per_atom_of_its_element": {"Y 4d": 0.44, "Ir 5d": 0.38, "In 5s": 0.042, "In 5p": 0.24}}, "ground_state": {"method": "r²SCAN", "program": "our DFT code", "energy_above_hull_meV_per_atom": 33, "magnetic_order": "none"}, "notes_on_the_results": {"notes": ["Within 1.5 eV of the Fermi level the density of states, per eV and atom and averaged over about 0.1 eV, is highest (0.71) at the upper end of that range. Within 1.5 eV of the Fermi level it is lowest (0.25) at +0.65 eV."]}, "run_times": {"this_property": ["Our DFT code, r²SCAN single point with density of states (12 atoms, 405 k-points, 2,304-point k-mesh for the density of states): 70 s on 16 vCPUs (Intel Xeon)."]}}